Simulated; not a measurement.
{"series": "Ordered monolayers: R = phenyl; bare α-Al₂O₃(1-102); 4.11 molecules per nm²", "what_changes": "the head", "about": "These values are gathered from the members' own records, and the series may have further members that aren't given here. A pair of members is compared in the methods that have both. The methods disagree on it if two put it in opposite orders, each by more than any stated margin, and it's otherwise too close to tell if one is within that margin. Signs are counted likewise. A percentage is null where the mean size is within the margin. Agreement between methods doesn't show that they're right.", "quantities": [{"quantity": "the energy of the equation, per molecule, in eV", "methods_and_checks": ["Plane-wave PAW DFT in VASP 6.6.1, at 0 K with no vibrations. rev-vdW-DF2 relaxed the structures, and r²SCAN+rVV10, optB88-vdW and BEEF-vdW are single points on those. These calculations missed our marks against measured monolayers, as their changes of work function are off by 69 to 87%, mostly too negative, and their energies are unchecked. A second, harder search of 55 random layers found a packing over 0.1 eV lower for 3 of them, by up to 0.3 eV (16%). It moved their changes of work function, which depend strongly on the packing, by about 0.14 eV (12%) on average, and by up to 1.6 eV."], "members": [{"member": "R–COOH → RCOO* + H*", "rev-vdW-DF2": -3.28, "r²SCAN+rVV10": -3.57, "optB88-vdW": -3.55, "BEEF-vdW": -2.89}, {"member": "R–NH₂ → RNH₂*", "rev-vdW-DF2": -1.84, "r²SCAN+rVV10": -1.98, "optB88-vdW": -2.04, "BEEF-vdW": -1.41}, {"member": "R–OH → RO* + H*", "rev-vdW-DF2": -2.1, "r²SCAN+rVV10": -2.27, "optB88-vdW": -2.31, "BEEF-vdW": -1.65}, {"member": "R–PO(OH)₂ → RPO₃H* + H*", "note": "Protons moved as it relaxed. In each cell the molecules have given 3 to the face, where by the equation they give 2. The values are of the relaxed structure.", "rev-vdW-DF2": -4.35, "r²SCAN+rVV10": -4.71, "optB88-vdW": -4.66, "BEEF-vdW": -3.72}, {"member": "R–SH → RS* + H*", "rev-vdW-DF2": -1.58, "r²SCAN+rVV10": -1.71, "optB88-vdW": -1.75, "BEEF-vdW": -1.18}, {"member": "R–SO₃H → RSO₃* + H*", "rev-vdW-DF2": -3.62, "r²SCAN+rVV10": -3.98, "optB88-vdW": -3.94, "BEEF-vdW": -3.1}], "agreement": {"margin": 0.1, "all methods": {"on_each_member's_sign": {"agree": 6, "disagree": 0}, "on_each_pair's_order": {"agree": 15, "disagree": 0}}, "r²SCAN+rVV10 against rev-vdW-DF2": {"on_each_member's_sign": {"agree": 6, "disagree": 0}, "on_each_pair's_order": {"agree": 15, "disagree": 0}, "mean_difference": -0.242, "mean_absolute_difference_as_percent_of_the_mean_size": 8.6, "mean_absolute_difference_in_changes_between_members_as_percent_of_their_mean_size": 9.5}, "optB88-vdW against rev-vdW-DF2": {"on_each_member's_sign": {"agree": 6, "disagree": 0}, "on_each_pair's_order": {"agree": 15, "disagree": 0}, "mean_difference": -0.247, "mean_absolute_difference_as_percent_of_the_mean_size": 8.8, "mean_absolute_difference_in_changes_between_members_as_percent_of_their_mean_size": 5.6}, "BEEF-vdW against rev-vdW-DF2": {"on_each_member's_sign": {"agree": 6, "disagree": 0}, "on_each_pair's_order": {"agree": 15, "disagree": 0}, "mean_difference": 0.47, "mean_absolute_difference_as_percent_of_the_mean_size": 16.8, "mean_absolute_difference_in_changes_between_members_as_percent_of_their_mean_size": 7.8}}}, {"quantity": "the change of work function, in eV", "methods_and_checks": ["Plane-wave PAW DFT in VASP 6.6.1, at 0 K with no vibrations. rev-vdW-DF2 relaxed the structures, and r²SCAN+rVV10, optB88-vdW and BEEF-vdW are single points on those. These calculations missed our marks against measured monolayers, as their changes of work function are off by 69 to 87%, mostly too negative, and their energies are unchecked. A second, harder search of 55 random layers found a packing over 0.1 eV lower for 3 of them, by up to 0.3 eV (16%). It moved their changes of work function, which depend strongly on the packing, by about 0.14 eV (12%) on average, and by up to 1.6 eV."], "members": [{"member": "R–COOH → RCOO* + H*", "rev-vdW-DF2": -2.0, "r²SCAN+rVV10": -2.0, "optB88-vdW": -2.01, "BEEF-vdW": -1.92}, {"member": "R–NH₂ → RNH₂*", "rev-vdW-DF2": -1.77, "r²SCAN+rVV10": -1.77, "optB88-vdW": -1.78, "BEEF-vdW": -1.75}, {"member": "R–OH → RO* + H*", "rev-vdW-DF2": -0.21, "r²SCAN+rVV10": -0.15, "optB88-vdW": -0.21, "BEEF-vdW": -0.1}, {"member": "R–PO(OH)₂ → RPO₃H* + H*", "note": "Protons moved as it relaxed. In each cell the molecules have given 3 to the face, where by the equation they give 2. The values are of the relaxed structure.", "rev-vdW-DF2": -0.78, "r²SCAN+rVV10": -0.71, "optB88-vdW": -0.78, "BEEF-vdW": -0.65}, {"member": "R–SH → RS* + H*", "rev-vdW-DF2": 0.31, "r²SCAN+rVV10": 0.37, "optB88-vdW": 0.33, "BEEF-vdW": 0.43}, {"member": "R–SO₃H → RSO₃* + H*", "rev-vdW-DF2": -1.9, "r²SCAN+rVV10": -1.86, "optB88-vdW": -1.91, "BEEF-vdW": -1.8}], "agreement": {"margin": 0.3, "all methods": {"on_each_member's_sign": {"agree": 5, "disagree": 0, "too_close_to_tell": 1}, "on_each_pair's_order": {"agree": 12, "disagree": 0, "too_close_to_tell": 3}}, "r²SCAN+rVV10 against rev-vdW-DF2": {"on_each_member's_sign": {"agree": 5, "disagree": 0, "too_close_to_tell": 1}, "on_each_pair's_order": {"agree": 12, "disagree": 0, "too_close_to_tell": 3}, "mean_difference": 0.0383, "mean_absolute_difference_as_percent_of_the_mean_size": 3.3, "mean_absolute_difference_in_changes_between_members_as_percent_of_their_mean_size": 3.1}, "optB88-vdW against rev-vdW-DF2": {"on_each_member's_sign": {"agree": 5, "disagree": 0, "too_close_to_tell": 1}, "on_each_pair's_order": {"agree": 12, "disagree": 0, "too_close_to_tell": 3}, "mean_difference": -0.00167, "mean_absolute_difference_as_percent_of_the_mean_size": 0.7, "mean_absolute_difference_in_changes_between_members_as_percent_of_their_mean_size": 1.1}, "BEEF-vdW against rev-vdW-DF2": {"on_each_member's_sign": {"agree": 5, "disagree": 0, "too_close_to_tell": 1}, "on_each_pair's_order": {"agree": 12, "disagree": 0, "too_close_to_tell": 3}, "mean_difference": 0.0933, "mean_absolute_difference_as_percent_of_the_mean_size": 8.0, "mean_absolute_difference_in_changes_between_members_as_percent_of_their_mean_size": 3.9}}}]}